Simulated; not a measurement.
{"material": "amorphous Al₅₅Si₄₅ oxynitride with 24% N", "family": "silicate, aluminate and oxynitride glasses", "design": {"Al": 55, "Mg": 0, "Sr": 0, "La": 0, "Y": 0, "Sc": 0, "Ta": 0, "Ti": 0, "nitrogen": 24}, "nominal_atomic_percent": {"Al": 21.65, "Si": 17.71, "O": 46.08, "N": 14.55}, "method": "One small cell of this glass, which a learned potential quenched from the melt. r²SCAN in the DFT code relaxed the atoms without spin, in a cell whose volume the potential had set, and HSE06 was run on the result. A gap lies between a cell's highest filled and lowest empty levels at Γ, so tail and defect states count. The formation energy is from the elements' crystals and O₂ and N₂ molecules, with no correction. The quench is many orders of magnitude faster than any real melt's, and the glass has no hydrogen or pores, so a deposited film may be denser or lighter. This composition may crystallise, unmix or lose nitrogen when it is really melted.", "check_against_measurements": "None of these values has been checked against measurements.", "atoms_in_the_cell": {"Al": 17, "N": 11, "O": 37, "Si": 14}, "shows_crystalline_order": false, "formation_energy_ev_per_atom": -2.516, "r2scan_gap_ev": 3.746, "hse06_gap_ev": 4.693, "relaxation": {"converged": true, "steps": 6, "energy_change_ev": -0.089, "largest_force_left_ev_per_angstrom": 0.048}, "structure_from_the_learned_potential": {"cubic_cell_side_angstrom": 9.848, "positions_angstrom": {"Al": [[2.751, 2.682, 0.932], [8.073, 3.751, 4.389], [9.146, 5.772, 0.396], [5.196, 0.135, 1.888], [6.538, 7.443, 1.954], [2.113, 5.532, 0.572], [2.323, 3.099, 7.354], [5.347, 6.925, 7.215], [6.099, 8.846, 4.761], [1.351, 6.065, 4.269], [2.574, 3.421, 4.708], [7.037, 5.404, 8.722], [5.361, 3.806, 6.322], [9.721, 7.825, 2.06], [0.032, 3.268, 9.258], [6.269, 5.942, 4.338], [3.425, 0.651, 9.132]], "N": [[5.561, 0.407, 3.669], [8.702, 3.425, 2.605], [8.769, 9.131, 8.831], [1.949, 6.155, 8.639], [1.545, 1.945, 2.211], [1.984, 9.258, 8.813], [8.232, 4.145, 9.733], [9.072, 6.229, 8.316], [1.335, 4.323, 3.718], [7.187, 7.719, 3.771], [1.107, 3.948, 0.772]], "O": [[6.815, 7.288, 8.149], [4.608, 8.301, 2.186], [4.159, 0.987, 5.994], [0.802, 4.006, 7.776], [2.722, 6.781, 3.409], [0.361, 0.549, 4.193], [8.872, 2.553, 5.396], [3.907, 2.652, 3.921], [3.675, 4.387, 1.118], [1.044, 6.047, 6.018], [0.691, 6.47, 1.266], [6.421, 9.558, 6.323], [0.29, 1.589, 9.06], [6.057, 2.382, 7.004], [4.044, 7.648, 8.024], [6.254, 4.156, 4.799], [5.41, 7.098, 5.457], [8.171, 5.565, 4.77], [3.516, 3.917, 6.278], [8.147, 6.893, 1.348], [1.695, 8.856, 2.237], [1.631, 2.325, 5.843], [2.908, 0.235, 3.929], [9.165, 9.407, 1.65], [8.596, 7.841, 6.191], [5.878, 5.717, 0.199], [6.616, 9.123, 1.049], [3.914, 1.074, 0.999], [7.741, 1.552, 0.644], [5.639, 5.84, 2.637], [0.233, 0.41, 6.778], [0.042, 7.296, 3.806], [5.832, 5.146, 7.395], [4.955, 0.421, 8.416], [2.876, 2.372, 8.877], [6.127, 3.423, 1.557], [3.035, 7.186, 0.697]], "Si": [[8.347, 7.759, 7.831], [8.081, 9.786, 0.526], [0.745, 5.705, 7.565], [0.419, 0.133, 8.39], [5.494, 0.866, 6.98], [0.211, 1.464, 5.548], [0.628, 3.427, 2.423], [3.046, 7.824, 2.249], [8.512, 7.186, 4.7], [2.687, 7.662, 8.862], [1.553, 0.5, 3.07], [4.215, 1.122, 4.353], [5.274, 4.799, 1.378], [7.708, 3.098, 1.219]]}}, "structure_relaxed_by_dft": {"cubic_cell_side_angstrom": 9.848, "positions_angstrom": {"Al": [[2.742, 2.672, 0.94], [8.064, 3.74, 4.383], [9.13, 5.763, 0.411], [5.196, 0.162, 1.898], [6.574, 7.473, 1.986], [2.117, 5.536, 0.577], [2.334, 3.1, 7.333], [5.341, 6.915, 7.197], [6.108, 8.875, 4.753], [1.353, 6.079, 4.274], [2.566, 3.416, 4.687], [7.047, 5.361, 8.666], [5.365, 3.787, 6.28], [9.739, 7.833, 2.052], [0.046, 3.26, 9.262], [6.266, 5.953, 4.334], [3.44, 0.66, 9.114]], "N": [[5.59, 0.456, 3.673], [8.711, 3.421, 2.599], [8.766, 9.115, 8.846], [1.943, 6.158, 8.645], [1.556, 1.957, 2.248], [1.993, 9.262, 8.808], [8.242, 4.117, 9.734], [9.062, 6.209, 8.319], [1.332, 4.342, 3.717], [7.19, 7.732, 3.786], [1.123, 3.941, 0.774]], "O": [[6.81, 7.267, 8.143], [4.579, 8.342, 2.211], [4.167, 0.975, 5.991], [0.803, 3.998, 7.776], [2.727, 6.794, 3.411], [0.373, 0.567, 4.22], [8.858, 2.552, 5.407], [3.899, 2.644, 3.924], [3.689, 4.384, 1.139], [1.043, 6.039, 6.027], [0.68, 6.454, 1.268], [6.423, 9.552, 6.33], [0.26, 1.566, 9.138], [6.07, 2.378, 6.973], [4.055, 7.654, 8.036], [6.243, 4.161, 4.757], [5.387, 7.095, 5.443], [8.158, 5.57, 4.759], [3.515, 3.915, 6.253], [8.146, 6.896, 1.354], [1.671, 8.87, 2.23], [1.627, 2.331, 5.837], [2.933, 0.215, 3.897], [9.13, 9.409, 1.673], [8.614, 7.829, 6.203], [5.869, 5.64, 0.128], [6.597, 9.112, 1.041], [3.921, 1.088, 0.982], [7.696, 1.531, 0.667], [5.673, 5.87, 2.595], [0.22, 0.447, 6.817], [0.044, 7.295, 3.808], [5.85, 5.136, 7.336], [4.98, 0.44, 8.42], [2.861, 2.363, 8.857], [6.137, 3.424, 1.587], [3.024, 7.198, 0.71]], "Si": [[8.335, 7.745, 7.84], [8.065, 9.778, 0.536], [0.743, 5.693, 7.572], [0.415, 0.134, 8.42], [5.499, 0.868, 6.971], [0.199, 1.476, 5.569], [0.634, 3.429, 2.431], [3.033, 7.851, 2.258], [8.516, 7.185, 4.704], [2.692, 7.66, 8.861], [1.559, 0.51, 3.091], [4.218, 1.121, 4.357], [5.291, 4.796, 1.359], [7.706, 3.086, 1.226]]}}, "run_times": ["a learned potential's quench at 7 K/ps in LAMMPS, 4 melts to a run, 4 runs (399 to 401 atoms): 4,212 to 4,991 s each on 4 vCPUs (AMD EPYC).", "a learned potential's quench of 6 small cells in LAMMPS (81 atoms): 264 s on 4 vCPUs (AMD EPYC).", "r²SCAN relaxation, 6 runs (79 to 81 atoms): 15 to 30 s each on 16 vCPUs (AMD EPYC).", "r²SCAN single point, 6 runs (79 to 81 atoms): 6 to 15 s each on 16 vCPUs (AMD EPYC, Intel Xeon).", "HSE06 single point, 6 runs (79 to 81 atoms): 11 to 38 s each on 16 vCPUs (AMD EPYC, Intel Xeon)."]}